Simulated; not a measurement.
{"formula": "HgV2O2F8", "space_group": "P-1", "property": "effective masses", "method": {"name": "r²SCAN+rVV10 without spin–orbit coupling or phonons, as the bare bands' conductivity masses, averaged over each edge's carriers at 300 K", "program": "The DFT code and BoltzTraP2 26.3.1"}, "notes": ["A carrier's mass is the harmonic mean over directions.", "The distance to the next band is the least at one k-point, among the states within 0.1 eV of the edge.", "Spin–orbit coupling on its heavy atoms can change the masses markedly.", "Values are capped at 50 mₑ. A heavier mass is only rough, and the interpolation's noise can make it far too light.", "Coordinates of k are in the reciprocal axes of the conventional cell.", "The remaining notes are on the crystal's structure and ground state.", "In our tests on thirteen oxides of pentavalent V, the gap in r²SCAN was from 13% narrower than the measured one to 30% wider, and more often wider."], "caution": "Some of these results are doubtful; see the notes after them.", "structure": {"cell": {"a": 4.799, "b": 5.262, "c": 7.022, "alpha": 73.91, "beta": 73.34, "gamma": 87.93}, "sites": [["Hg", "1a", 0, 0, 0], ["V", "2i", 0.3522, 0.3468, 0.2581], ["O", "2i", 0.3918, 0.2758, 0.478], ["F", "2i", 0.0298, 0.1574, 0.2873], ["F", "2i", 0.1484, 0.6407, 0.2493], ["F", "2i", 0.3199, 0.4443, 0.9093], ["F", "2i", 0.4493, 0.9237, 0.8419]], "relaxed_in": "r²SCAN+rVV10", "starting_structure": "a guess, made by putting other elements into another crystal's structure, and relaxing or resizing it with learned potentials"}, "values": {"electron_mass_mₑ": 5.0, "electron_masses_by_direction_mₑ": {"at 16° from a": 2.7, "at 19° from b": 4.8, "at 6° from the normal to the ab plane": "over 50"}, "electron_mass_within_layers_mₑ": 3.5, "electron_density_of_states_mass_mₑ": 5.6, "effective_density_of_conduction_states_at_300_K_per_cm3": 3.3e+20, "conduction_bottom_at": "zone-boundary point k = (0.5, −0.5, 0)", "distance_to_the_next_conduction_band_eV": 0.13, "hole_mass_mₑ": 5.5, "hole_masses_by_direction_mₑ": {"at 15° from a": 2.9, "at 13° from b": 6.1, "at 3° from the normal to the ab plane": 28}, "hole_mass_within_layers_mₑ": 3.9, "hole_density_of_states_mass_mₑ": 7.2, "effective_density_of_valence_states_at_300_K_per_cm3": 4.9e+20, "valence_top_at": "zone-boundary point k = (0.5, −0.5, 0)", "distance_to_the_next_valence_band_eV": 0.01}, "ground_state": {"method": "r²SCAN+rVV10", "program": "dft", "energy_above_hull_meV_per_atom": 0, "magnetic_order": "none"}, "notes_on_the_results": {"notes": ["Electrons, whose edge lies at the zone-boundary point k = (0.5, −0.5, 0): 2.68 mₑ at 16° from a, 4.80 at 19° from b and 58 at 6° from the normal to the ab plane, with a harmonic mean of 5.02. Within the layers the mass runs from 2.69 mₑ at 16° from a to 4.85 at 18° from b, with a harmonic mean of 3.46. Their density-of-states mass, with all bands and valleys, is 5.60 mₑ. At the edge's own wavevector, the next band lies 0.26 eV higher. Among the states within 0.1 eV of the edge, that vertical distance falls to about 0.13 eV.", "The remaining notes are on the crystal's structure and ground state.", "The crystal's relaxation moved far from the starting structure."], "on_the_method": {"known_error": "We have no test on bands as narrow as its electrons' and holes', whose masses depend strongly on the functional, and whose real carriers often hop as small polarons."}}, "run_times": {"this_property": ["r²SCAN+rVV10 single point with band energies, 5 runs (13 atoms, 72 k-points): from 7 s (bands at 54 k-points) to 14 s (bands at 320 k-points) on 16 vCPUs, summing to 54 s.", "BoltzTraP2, band interpolation and Boltzmann transport (13 atoms, 6 bands, 478 irreducible k-points): 10 s on 4 vCPUs (AMD EPYC).", "Together these used 15 vCPU-minutes."]}}